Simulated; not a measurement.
{"material": "P6₃mc InN(11-20) on P6₃/mmc AgAlO₂(10-10)", "family": "junctions of semiconductors and insulators", "design": {"substrate": "AgAlO2", "film": "InN", "fit": 1}, "method": "One abrupt interface between two stoichiometric slabs in vacuum, at 0 K, with the film strained to the substrate. Indices are on the axes of each space group's standard setting. Each crystal was relaxed beforehand in r²SCAN+rVV10 in VASP. The learned potential PET-MAD ranked its faces and endings, and with D3 chose the arrangement, and but for magnetic metals and some other magnets set the film's thinning and inner displacements and each slab's far face, which DFT holds as they are. r²SCAN+rVV10 in our DFT code (PAW, 480 eV, dipole correction) relaxed up to 6 Å on each side of the interface, and the same atoms of each slab alone, for up to three pairs of endings. The values are those of the pair with the highest work of separation less the cost of its two cuts, which is the potential's less what the bare slabs gain in DFT. Band edges are those of the unstrained bulk crystals in HSE06, plus any spin–orbit shift from r²SCAN in VASP, lined up by the atoms' potentials in each slab's middle, and followed to the interface along any field there.", "check_against_measurements": {"summary": "The valence offsets were compared with published measurements on 103 pairs, whatever face was measured, and the conduction offsets on 40, many of them derived from measured gaps. They were 0.91 and 0.93 eV off (root mean square). Half of the valence offsets were within 0.38 eV, but 19 missed by over 1 eV, and the worst by 3.9 eV. Sorted afterwards, those with a face that is said to be made neutral by a partly filled plane, or with a warning of a field, did no better than predicting no change, and those with a gap of over 6 eV were about 1.2 eV off. The work and the dipole are unchecked. About a fifth of the library was added after this comparison: most of its magnets, ordered alloys and semimetals, every crystal of over 24 atoms, and those with Pr, Nd or a noble gas.", "properties": {"valence offset": {"bar": "missed, with a mean error in a change of 0.92 eV, against a bar of 0.35 and 1.76 for predicting no change", "least_change_taken_as_resolved": "0.95 eV"}, "conduction offset": {"bar": "missed, with a mean error in a change of 0.70 eV, against a bar of 0.35 and 1.42 for predicting no change", "least_change_taken_as_resolved": "0.95 eV"}}}, "warnings": ["Nothing tests how far the two crystals would react in time, or whether this interface could be grown. Other faces, endings or oxygen contents can give very different values."], "caution": "Some of these results are doubtful; see the notes after them.", "substrate": {"formula": "AgAlO2", "space_group": "P6_3/mmc", "lattice_lengths_A": [2.869, 2.869, 12.224], "face": "(10-10)", "cells_in_the_ending": 1, "outer_planes_before_relaxing": "AgO₂, Al₂ at 0.8 Å, AgO₂ at 1.7 Å, AgO₂ at 2.5 Å", "on_the_relaxed_bare_face": "each element's outermost atom lies at a depth of 0.0 Å for Ag, 0.2 Å for O and 1.0 Å for Al", "hse06_gap_eV": 2.88, "r2scan_rvv10_gap_without_spin_orbit_coupling_eV": 1.92, "spin_orbit_coupling_included": true, "bare_ionisation_energy_eV": 6.54, "bare_electron_affinity_eV": 3.67}, "film": {"formula": "InN", "space_group": "P6_3mc", "lattice_lengths_A": [3.54, 3.54, 5.723], "face": "(11-20)", "cells_in_the_ending": 1, "outer_planes_before_relaxing": "In₂N₂, In₂N₂ at 1.8 Å", "on_the_relaxed_bare_face": "each element's outermost atom lies at a depth of 0.0 Å for N and 0.2 Å for In", "note": "The lattice lengths are the unstrained crystal's, and the bare levels the strained film's.", "hse06_gap_eV": 0.68, "r2scan_rvv10_gap_without_spin_orbit_coupling_eV": 0.04, "spin_orbit_coupling_included": true, "bare_ionisation_energy_eV": 5.95, "bare_electron_affinity_eV": 5.27}, "fit": "2 cells of InN(11-20) on 2 of AgAlO₂(10-10), with [0001] along [1-210], in 70.1 Å² and 232 atoms; the film is strained by +0.3% and −0.3% in the plane and +0.1% along its normal", "values": {"valence_offset_eV": 1.28, "conduction_offset_eV": -0.91, "work_of_separation_J_per_m2": 0.77, "shortest_distance_across_A": 2.08, "interface_dipole_eV": 0.7, "alignment": "straddling (type I), with the lower conduction edge in InN and the higher valence edge in InN"}, "standard_errors": {}, "definitions": {"valence_offset_eV": "The film's valence edge less the substrate's.", "conduction_offset_eV": "The film's conduction edge less the substrate's.", "work_of_separation_J_per_m2": "The energy to part the interface into two relaxed slabs, with the film still strained.", "shortest_distance_across_A": "The shortest distance between an atom of the substrate and one of the film.", "interface_dipole_eV": "How far joining raises the film's levels against the substrate's, from where a common vacuum level puts them."}, "search": ["the learned potential PET-MAD, with D3's dispersion, relaxed 32 placings, and has a work of separation of 0.70 J/m² for this one", "AgAlO₂ ends, before relaxing and in one cell of its face, in AgO₂, Al₂ at 0.8 Å, AgO₂ at 1.7 Å, AgO₂ at 2.5 Å", "InN ends, before relaxing and in one cell of its face, in In₂N₂, In₂N₂ at 1.8 Å"], "other_endings": [], "bonding": "shortest distance across 2.08 Å (N–Ag, the film's atom first); contacts within 1.17 times their covalent radii and 0.7 Å of both atoms' shortest: N–Ag 1.4 per nm² at 2.08 Å, In–O 2.9 per nm² at 2.19–2.39 Å, In–Ag 1.4 per nm² at 2.80 Å", "structure": {"cell_A": [[5.738, 0.0, 0.0], [0.0, 12.224, 0.0], [0.0, 0.0, 56.0]], "symbols": "Ag O O Al Al Ag O O Ag O O Al Al Ag O O Ag O O Al Al Ag O O Ag O O Al Al Ag O O Ag O O Al Al Ag O O Ag O O Al Al Ag O O Ag O O Al Al Ag O O Ag O O Al Al Ag O O Ag O O Al Al Ag O O Ag O O Al Al Ag O O Ag O O Al Al Ag O O Ag O O Al Al Ag O O Ag O O Al Al Ag O O Ag O O Al Al Ag O O Ag O O Al Al Ag O O Ag O O Al Al Ag O O In In N N In In N N In In N N In In N N In In N N In In N N In In N N In In N N In In N N In In N N In In N N In In N N In In N N In In N N In In N N In In N N In In N N In In N N In In N N In In N N In In N N In In N N In In N N In In N N In In N N In In N N", "substrate_atoms": 128, "positions_from_the_learned_potential_A": [[0.0, 3.05, 6.61], [5.74, 0.95, 6.79], [5.74, 5.16, 6.79], [1.43, 0.21, 7.63], [1.43, 5.9, 7.63], [2.87, 9.17, 8.33], [2.87, 11.29, 8.33], [2.87, 7.04, 8.33], [1.43, 3.05, 9.21], [1.43, 0.96, 9.31], [1.43, 5.15, 9.31], [5.74, 12.2, 10.08], [5.74, 6.13, 10.08], [1.44, 9.17, 10.87], [1.43, 11.25, 10.9], [1.43, 7.08, 10.89], [0.0, 3.06, 11.71], [0.0, 0.94, 11.74], [5.74, 5.17, 11.74], [1.43, 0.0, 12.56], [1.43, 6.11, 12.56], [2.87, 9.17, 13.39], [2.87, 11.27, 13.39], [2.87, 7.07, 13.39], [1.43, 3.06, 14.21], [1.43, 0.95, 14.21], [1.43, 5.16, 14.21], [0.0, 0.0, 15.04], [0.0, 6.11, 15.04], [1.43, 9.17, 15.87], [1.43, 11.27, 15.87], [1.43, 7.07, 15.87], [0.0, 3.06, 16.7], [0.0, 0.95, 16.7], [0.0, 5.16, 16.7], [1.43, 0.0, 17.53], [1.43, 6.11, 17.53], [2.87, 9.17, 18.35], [2.87, 11.27, 18.35], [2.87, 7.07, 18.35], [1.43, 3.06, 19.18], [1.43, 0.95, 19.18], [1.43, 5.16, 19.18], [0.0, 0.0, 20.01], [0.0, 6.11, 20.01], [1.44, 9.16, 20.84], [1.43, 11.27, 20.84], [1.44, 7.05, 20.85], [0.0, 3.05, 21.71], [5.73, 0.95, 21.69], [5.72, 5.15, 21.67], [1.43, 0.01, 22.48], [1.44, 6.06, 22.48], [2.86, 9.15, 23.35], [2.85, 11.24, 23.27], [2.86, 7.05, 23.31], [1.44, 3.01, 24.27], [1.42, 0.9, 24.21], [1.44, 5.1, 24.11], [5.72, 12.05, 24.95], [0.01, 6.18, 24.97], [1.67, 9.49, 26.82], [1.44, 11.45, 25.94], [1.47, 6.57, 26.0], [2.87, 3.05, 6.61], [2.87, 0.95, 6.79], [2.87, 5.16, 6.79], [4.3, 0.21, 7.63], [4.3, 5.9, 7.63], [0.0, 9.17, 8.33], [5.74, 11.29, 8.33], [5.74, 7.04, 8.33], [4.3, 3.05, 9.21], [4.3, 0.96, 9.31], [4.3, 5.15, 9.31], [2.87, 12.2, 10.08], [2.87, 6.13, 10.08], [4.3, 9.17, 10.87], [4.3, 11.25, 10.9], [4.3, 7.08, 10.89], [2.87, 3.06, 11.71], [2.87, 0.94, 11.74], [2.87, 5.17, 11.74], [4.3, 0.0, 12.56], [4.3, 6.11, 12.56], [5.74, 9.17, 13.39], [5.74, 11.27, 13.39], [5.74, 7.07, 13.39], [4.3, 3.06, 14.21], [4.3, 0.95, 14.21], [4.3, 5.16, 14.21], [2.87, 0.0, 15.04], [2.87, 6.11, 15.04], [4.3, 9.17, 15.87], [4.3, 11.27, 15.87], [4.3, 7.07, 15.87], [2.87, 3.06, 16.7], [2.87, 0.95, 16.7], [2.87, 5.16, 16.7], [4.3, 0.0, 17.53], [4.3, 6.11, 17.53], [5.74, 9.17, 18.35], [5.74, 11.27, 18.35], [5.74, 7.07, 18.35], [4.3, 3.06, 19.18], [4.3, 0.95, 19.18], [4.3, 5.16, 19.18], [2.87, 0.0, 20.01], [2.87, 6.11, 20.01], [4.31, 9.17, 20.84], [4.3, 11.27, 20.84], [4.31, 7.06, 20.85], [2.87, 3.05, 21.71], [2.87, 0.95, 21.69], [2.89, 5.15, 21.67], [4.3, 12.22, 22.48], [4.31, 6.1, 22.49], [0.03, 9.14, 23.33], [0.01, 11.24, 23.29], [0.03, 7.04, 23.32], [4.3, 3.03, 24.26], [4.3, 0.93, 24.24], [4.31, 5.14, 24.29], [2.87, 12.06, 24.91], [2.88, 6.2, 24.94], [4.36, 9.19, 25.8], [4.28, 11.23, 25.69], [4.31, 7.11, 25.71], [1.35, 6.25, 49.14], [4.21, 7.89, 49.14], [5.06, 6.0, 49.39], [2.19, 8.14, 49.39], [1.48, 9.14, 47.64], [4.35, 5.01, 47.64], [5.05, 9.1, 47.59], [2.19, 5.05, 47.59], [1.47, 6.06, 45.8], [4.34, 8.08, 45.8], [5.04, 6.04, 45.84], [2.17, 8.1, 45.84], [1.48, 9.11, 44.06], [4.35, 5.04, 44.05], [5.05, 9.11, 44.05], [2.18, 5.04, 44.06], [1.48, 6.05, 42.28], [4.35, 8.09, 42.28], [5.05, 6.05, 42.28], [2.18, 8.09, 42.28], [1.48, 9.11, 40.51], [4.35, 5.04, 40.51], [5.05, 9.11, 40.51], [2.18, 5.04, 40.51], [1.48, 6.05, 38.74], [4.35, 8.09, 38.74], [5.05, 6.05, 38.74], [2.18, 8.09, 38.74], [1.48, 9.11, 36.97], [4.35, 5.04, 36.97], [5.05, 9.11, 36.97], [2.18, 5.04, 36.97], [1.48, 6.05, 35.19], [4.35, 8.09, 35.19], [5.05, 6.05, 35.19], [2.18, 8.09, 35.19], [1.48, 9.11, 33.42], [4.35, 5.04, 33.42], [5.05, 9.11, 33.42], [2.18, 5.04, 33.42], [1.48, 6.03, 31.63], [4.36, 8.08, 31.66], [5.06, 6.05, 31.67], [2.19, 8.08, 31.68], [1.49, 9.17, 29.96], [4.35, 5.0, 29.91], [5.07, 9.09, 29.87], [2.19, 5.05, 29.83], [1.4, 6.19, 28.16], [4.33, 7.82, 28.27], [5.08, 5.9, 28.18], [2.25, 8.13, 28.29], [1.35, 0.14, 49.14], [4.21, 1.77, 49.14], [5.06, 12.12, 49.39], [2.19, 2.02, 49.39], [1.48, 3.02, 47.64], [4.35, 11.12, 47.64], [5.05, 2.98, 47.59], [2.19, 11.16, 47.59], [1.47, 12.17, 45.8], [4.34, 1.97, 45.8], [5.04, 12.15, 45.84], [2.17, 1.99, 45.84], [1.48, 2.99, 44.06], [4.35, 11.15, 44.05], [5.05, 3.0, 44.05], [2.18, 11.15, 44.06], [1.48, 12.16, 42.28], [4.35, 1.98, 42.28], [5.05, 12.16, 42.28], [2.18, 1.98, 42.28], [1.48, 2.99, 40.51], [4.35, 11.15, 40.51], [5.05, 3.0, 40.51], [2.18, 11.15, 40.51], [1.48, 12.16, 38.74], [4.35, 1.98, 38.74], [5.05, 12.16, 38.74], [2.18, 1.98, 38.74], [1.48, 2.99, 36.97], [4.35, 11.15, 36.97], [5.05, 3.0, 36.97], [2.18, 11.15, 36.97], [1.48, 12.16, 35.19], [4.35, 1.98, 35.19], [5.05, 12.16, 35.19], [2.18, 1.98, 35.19], [1.48, 2.99, 33.42], [4.35, 11.15, 33.42], [5.05, 3.0, 33.42], [2.18, 11.15, 33.42], [1.49, 12.19, 31.65], [4.35, 1.95, 31.69], [5.06, 12.14, 31.66], [2.18, 2.01, 31.62], [1.49, 3.0, 29.78], [4.38, 11.12, 29.84], [5.08, 2.99, 29.94], [2.21, 11.19, 29.86], [1.45, 0.08, 28.15], [4.22, 1.84, 28.37], [5.14, 0.02, 28.24], [2.21, 2.05, 27.98]], "relaxed_positions_A": [[0.0, 3.05, 6.61], [5.74, 0.95, 6.79], [5.74, 5.16, 6.79], [1.43, 0.21, 7.63], [1.43, 5.9, 7.63], [2.87, 9.17, 8.33], [2.87, 11.29, 8.33], [2.87, 7.04, 8.33], [1.43, 3.05, 9.21], [1.43, 0.96, 9.31], [1.43, 5.15, 9.31], [5.74, 12.2, 10.08], [5.74, 6.13, 10.08], [1.44, 9.17, 10.87], [1.43, 11.25, 10.9], [1.43, 7.08, 10.89], [0.0, 3.06, 11.71], [0.0, 0.94, 11.74], [5.74, 5.17, 11.74], [1.43, 0.0, 12.56], [1.43, 6.11, 12.56], [2.87, 9.17, 13.39], [2.87, 11.27, 13.39], [2.87, 7.07, 13.39], [1.43, 3.06, 14.21], [1.43, 0.95, 14.21], [1.43, 5.16, 14.21], [0.0, 0.0, 15.04], [0.0, 6.11, 15.04], [1.43, 9.17, 15.87], [1.43, 11.27, 15.87], [1.43, 7.07, 15.87], [0.0, 3.06, 16.7], [0.0, 0.95, 16.7], [0.0, 5.16, 16.7], [1.43, 0.0, 17.53], [1.43, 6.11, 17.53], [2.87, 9.17, 18.35], [2.87, 11.27, 18.35], [2.87, 7.07, 18.35], [1.43, 3.06, 19.18], [1.43, 0.95, 19.18], [1.43, 5.16, 19.18], [0.0, 0.0, 20.01], [0.0, 6.11, 20.01], [1.44, 9.16, 20.85], [1.43, 11.27, 20.83], [1.44, 7.05, 20.85], [-0.0, 3.04, 21.72], [5.73, 0.95, 21.69], [5.73, 5.14, 21.66], [1.43, 0.0, 22.48], [1.44, 6.05, 22.48], [2.86, 9.13, 23.38], [2.85, 11.23, 23.27], [2.86, 7.04, 23.31], [1.44, 3.0, 24.27], [1.42, 0.9, 24.2], [1.45, 5.07, 24.09], [5.72, 12.03, 24.95], [0.02, 6.16, 24.97], [1.64, 9.5, 26.81], [1.45, 11.45, 25.93], [1.48, 6.51, 26.0], [2.87, 3.05, 6.61], [2.87, 0.95, 6.79], [2.87, 5.16, 6.79], [4.3, 0.21, 7.63], [4.3, 5.9, 7.63], [0.0, 9.17, 8.33], [5.74, 11.29, 8.33], [5.74, 7.04, 8.33], [4.3, 3.05, 9.21], [4.3, 0.96, 9.31], [4.3, 5.15, 9.31], [2.87, 12.2, 10.08], [2.87, 6.13, 10.08], [4.3, 9.17, 10.87], [4.3, 11.25, 10.9], [4.3, 7.08, 10.89], [2.87, 3.06, 11.71], [2.87, 0.94, 11.74], [2.87, 5.17, 11.74], [4.3, 0.0, 12.56], [4.3, 6.11, 12.56], [5.74, 9.17, 13.39], [5.74, 11.27, 13.39], [5.74, 7.07, 13.39], [4.3, 3.06, 14.21], [4.3, 0.95, 14.21], [4.3, 5.16, 14.21], [2.87, 0.0, 15.04], [2.87, 6.11, 15.04], [4.3, 9.17, 15.87], [4.3, 11.27, 15.87], [4.3, 7.07, 15.87], [2.87, 3.06, 16.7], [2.87, 0.95, 16.7], [2.87, 5.16, 16.7], [4.3, 0.0, 17.53], [4.3, 6.11, 17.53], [5.74, 9.17, 18.35], [5.74, 11.27, 18.35], [5.74, 7.07, 18.35], [4.3, 3.06, 19.18], [4.3, 0.95, 19.18], [4.3, 5.16, 19.18], [2.87, 0.0, 20.01], [2.87, 6.11, 20.01], [4.31, 9.17, 20.86], [4.3, 11.27, 20.84], [4.31, 7.06, 20.85], [2.87, 3.05, 21.72], [2.87, 0.95, 21.69], [2.89, 5.14, 21.66], [4.3, 12.21, 22.49], [4.32, 6.09, 22.49], [0.03, 9.13, 23.36], [0.01, 11.23, 23.28], [0.03, 7.03, 23.32], [4.3, 3.02, 24.3], [4.3, 0.92, 24.24], [4.32, 5.11, 24.27], [2.87, 12.05, 24.91], [2.89, 6.18, 24.94], [4.37, 9.16, 25.83], [4.28, 11.2, 25.66], [4.32, 7.09, 25.69], [1.35, 6.28, 49.14], [4.21, 7.91, 49.14], [5.06, 6.03, 49.39], [2.19, 8.16, 49.38], [1.48, 9.16, 47.63], [4.35, 5.03, 47.63], [5.06, 9.12, 47.59], [2.19, 5.07, 47.59], [1.48, 6.08, 45.79], [4.34, 8.1, 45.79], [5.04, 6.06, 45.83], [2.17, 8.13, 45.83], [1.48, 9.13, 44.05], [4.35, 5.06, 44.05], [5.05, 9.13, 44.05], [2.18, 5.06, 44.05], [1.48, 6.07, 42.28], [4.35, 8.12, 42.28], [5.05, 6.08, 42.28], [2.18, 8.11, 42.28], [1.48, 9.13, 40.51], [4.35, 5.06, 40.51], [5.05, 9.13, 40.51], [2.18, 5.06, 40.51], [1.48, 6.07, 38.74], [4.35, 8.12, 38.73], [5.05, 6.08, 38.73], [2.18, 8.11, 38.74], [1.48, 9.13, 36.96], [4.35, 5.06, 36.96], [5.05, 9.13, 36.96], [2.18, 5.06, 36.96], [1.48, 6.07, 35.19], [4.35, 8.12, 35.19], [5.05, 6.08, 35.19], [2.18, 8.11, 35.19], [1.48, 9.13, 33.42], [4.35, 5.06, 33.42], [5.05, 9.13, 33.42], [2.18, 5.06, 33.42], [1.48, 6.06, 31.63], [4.35, 8.11, 31.67], [5.05, 6.08, 31.67], [2.19, 8.1, 31.68], [1.48, 9.19, 29.96], [4.35, 5.01, 29.91], [5.06, 9.12, 29.87], [2.19, 5.06, 29.83], [1.38, 6.19, 28.16], [4.3, 7.84, 28.3], [5.06, 5.92, 28.17], [2.22, 8.14, 28.28], [1.35, 0.16, 49.14], [4.21, 1.8, 49.14], [5.06, 12.14, 49.39], [2.19, 2.05, 49.38], [1.48, 3.05, 47.63], [4.35, 11.14, 47.63], [5.06, 3.01, 47.59], [2.19, 11.18, 47.59], [1.48, 12.2, 45.79], [4.34, 1.99, 45.79], [5.04, 12.17, 45.83], [2.17, 2.01, 45.83], [1.48, 3.02, 44.05], [4.35, 11.17, 44.05], [5.05, 3.02, 44.05], [2.18, 11.17, 44.05], [1.48, 12.19, 42.28], [4.35, 2.0, 42.28], [5.05, 12.19, 42.28], [2.18, 2.0, 42.28], [1.48, 3.02, 40.51], [4.35, 11.17, 40.51], [5.05, 3.02, 40.51], [2.18, 11.17, 40.51], [1.48, 12.19, 38.74], [4.35, 2.0, 38.73], [5.05, 12.19, 38.73], [2.18, 2.0, 38.74], [1.48, 3.02, 36.96], [4.35, 11.17, 36.96], [5.05, 3.02, 36.96], [2.18, 11.17, 36.96], [1.48, 12.19, 35.19], [4.35, 2.0, 35.19], [5.05, 12.19, 35.19], [2.18, 2.0, 35.19], [1.48, 3.02, 33.42], [4.35, 11.17, 33.42], [5.05, 3.02, 33.42], [2.18, 11.17, 33.42], [1.48, 12.21, 31.64], [4.35, 1.97, 31.68], [5.05, 12.16, 31.65], [2.18, 2.03, 31.62], [1.49, 3.02, 29.78], [4.37, 11.17, 29.82], [5.07, 3.01, 29.92], [2.2, 11.21, 29.85], [1.43, 0.1, 28.15], [4.22, 1.9, 28.32], [5.1, 0.05, 28.17], [2.18, 2.07, 27.96]], "largest_force_eV_per_A": 0.068}, "notes_on_the_results": {"warnings": ["r²SCAN all but closes InN's gap, so its edges are less sure.", "The crystals have begun to react or mix, and the values include that. These atoms have lost at least half of their shortest bonds to their own crystal, and are bonded to the other: 1 Ag of AgAlO₂ (from O to N)."]}, "run_times": ["structure search with the learned potential PET-MAD and D3 (232 atoms): 502 s on 16 vCPUs (AMD EPYC).", "r²SCAN+rVV10 potentials and edges of a bulk crystal in our DFT code, 2 runs (4 to 8 atoms): 3 to 4 s each on 16 vCPUs (AMD EPYC).", "HSE06 band edges of a bulk crystal in our DFT code, 2 runs (4 to 8 atoms): 6 to 8 s each on 16 vCPUs (AMD EPYC).", "r²SCAN+rVV10 relaxation of a slab in our DFT code, 3 runs (104 to 232 atoms): 160 to 1,284 s each on 16 vCPUs (Intel Xeon).", "r²SCAN+rVV10 single point of a slab in our DFT code, 3 runs (104 to 232 atoms): 63 to 344 s each on 16 vCPUs (AMD EPYC)."]}